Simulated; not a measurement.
{"material": "Pbca ZnAs(010) on P4₂/mnm MgF₂(100)", "family": "junctions of semiconductors and insulators", "design": {"substrate": "MgF2", "film": "ZnAs", "fit": 1}, "method": "One abrupt interface between two stoichiometric slabs in vacuum, at 0 K, with the film strained to the substrate. Indices are on the axes of each space group's standard setting. Each crystal was relaxed beforehand in r²SCAN+rVV10 in VASP. The learned potential PET-MAD ranked its faces and endings, and with D3 chose the arrangement, and but for magnetic metals and some other magnets set the film's thinning and inner displacements and each slab's far face, which DFT holds as they are. r²SCAN+rVV10 in our DFT code (PAW, 480 eV, dipole correction) relaxed up to 6 Å on each side of the interface, and the same atoms of each slab alone, for up to three pairs of endings. The values are those of the pair with the highest work of separation less the cost of its two cuts, which is the potential's less what the bare slabs gain in DFT. Band edges are those of the unstrained bulk crystals in HSE06, plus any spin–orbit shift, lined up by the atoms' potentials in each slab's middle, and followed to the interface along any field there. The spin–orbit shifts of ZnAs are from r²SCAN in VASP.", "check_against_measurements": {"summary": "The valence offsets were compared with published measurements on 103 pairs, whatever face was measured, and the conduction offsets on 40, many of them derived from measured gaps. They were 0.91 and 0.93 eV off (root mean square). Half of the valence offsets were within 0.38 eV, but 19 missed by over 1 eV, and the worst by 3.9 eV. Sorted afterwards, those with a face that is said to be made neutral by a partly filled plane, or with a warning of a field, did no better than predicting no change, and those with a gap of over 6 eV were about 1.2 eV off. The work and the dipole are unchecked. About a fifth of the library was added after this comparison: most of its magnets, ordered alloys and semimetals, every crystal of over 24 atoms, and those with Pr, Nd or a noble gas.", "properties": {"valence offset": {"bar": "missed, with a mean error in a change of 0.92 eV, against a bar of 0.35 and 1.76 for predicting no change", "least_change_taken_as_resolved": "0.95 eV"}, "conduction offset": {"bar": "missed, with a mean error in a change of 0.70 eV, against a bar of 0.35 and 1.42 for predicting no change", "least_change_taken_as_resolved": "0.95 eV"}}}, "warnings": ["Nothing tests how far the two crystals would react in time, or whether this interface could be grown. Other faces, endings or oxygen contents can give very different values."], "caution": "Some of these results are doubtful; see the notes after them.", "substrate": {"formula": "MgF2", "space_group": "P4_2/mnm", "lattice_lengths_A": [4.586, 4.586, 3.027], "face": "(100)", "cells_in_the_ending": 1, "outer_planes_before_relaxing": "F, Mg at 0.9 Å, F at 1.8 Å, F at 2.3 Å", "on_the_relaxed_bare_face": "each element's outermost atom lies at a depth of 0.0 Å for F and 1.0 Å for Mg", "hse06_gap_eV": 9.63, "r2scan_rvv10_gap_without_spin_orbit_coupling_eV": 8.14, "spin_orbit_coupling_included": false, "bare_ionisation_energy_eV": 11.62, "bare_electron_affinity_eV": 1.98}, "film": {"formula": "ZnAs", "space_group": "Pbca", "lattice_lengths_A": [5.661, 7.215, 7.531], "face": "(010)", "cells_in_the_ending": 1, "outer_planes_before_relaxing": "Zn₂, As₂ at 0.3 Å, As₂ at 1.4 Å, Zn₂ at 1.7 Å", "on_the_relaxed_bare_face": "each element's outermost atom lies at a depth of 0.0 Å for As and 0.7 Å for Zn", "note": "The lattice lengths are the unstrained crystal's, and the bare levels the strained film's.", "hse06_gap_eV": 0.91, "r2scan_rvv10_gap_without_spin_orbit_coupling_eV": 0.78, "spin_orbit_coupling_included": true, "bare_ionisation_energy_eV": 4.82, "bare_electron_affinity_eV": 3.91}, "fit": "1 cell of ZnAs(010) on 3 of MgF₂(100), with [100] along [01-1], in 41.6 Å² and 128 atoms; the film is strained by +2.6% and −4.8% in the plane and +1.0% along its normal", "values": {"valence_offset_eV": 6.47, "conduction_offset_eV": -2.25, "work_of_separation_J_per_m2": 0.58, "shortest_distance_across_A": 2.08, "interface_dipole_eV": -0.32, "alignment": "straddling (type I), with the lower conduction edge in ZnAs and the higher valence edge in ZnAs"}, "standard_errors": {}, "definitions": {"valence_offset_eV": "The film's valence edge less the substrate's.", "conduction_offset_eV": "The film's conduction edge less the substrate's.", "work_of_separation_J_per_m2": "The energy to part the interface into two relaxed slabs, with the film still strained.", "shortest_distance_across_A": "The shortest distance between an atom of the substrate and one of the film.", "interface_dipole_eV": "How far joining raises the film's levels against the substrate's, from where a common vacuum level puts them."}, "search": ["the learned potential PET-MAD, with D3's dispersion, relaxed 32 placings, and has a work of separation of 0.58 J/m² for this one", "MgF₂ ends, before relaxing and in one cell of its face, in F, Mg at 0.9 Å, F at 1.8 Å, F at 2.3 Å", "ZnAs ends, before relaxing and in one cell of its face, in Zn₂, As₂ at 0.3 Å, As₂ at 1.4 Å, Zn₂ at 1.7 Å"], "other_endings": [], "bonding": "shortest distance across 2.08 Å (Zn–F, the film's atom first); contacts within 1.17 times their covalent radii and 0.7 Å of both atoms' shortest: Zn–F 2.4 per nm² at 2.08 Å, As–Mg 2.4 per nm² at 2.82 Å", "structure": {"cell_A": [[3.027, 4.586, 0.0], [-6.053, 4.586, 0.0], [0.0, 0.0, 57.6]], "symbols": "F Mg F F Mg F F Mg F F Mg F F Mg F F Mg F F Mg F F Mg F F Mg F F Mg F F Mg F F Mg F F Mg F F Mg F F Mg F F Mg F F Mg F F Mg F F Mg F F Mg F F Mg F F Mg F F Mg F F Mg F Zn Zn As As As As Zn Zn Zn Zn As As As As Zn Zn Zn Zn As As As As Zn Zn Zn Zn As As As As Zn Zn Zn Zn As As As As Zn Zn Zn Zn As As As As Zn Zn Zn Zn As As As As Zn Zn", "substrate_atoms": 72, "positions_from_the_learned_potential_A": [[-3.03, 6.22, 7.25], [-1.51, 6.82, 8.24], [-3.03, 7.89, 9.08], [-1.51, 5.54, 9.7], [-3.03, 4.59, 10.57], [-4.54, 3.66, 11.46], [-3.03, 5.96, 11.98], [-1.51, 6.88, 12.88], [-3.03, 7.78, 13.79], [-1.51, 5.49, 14.27], [-3.03, 4.59, 15.18], [-4.54, 3.68, 16.08], [-3.03, 5.97, 16.57], [-1.51, 6.88, 17.47], [-3.03, 7.78, 18.38], [-1.51, 5.49, 18.86], [-3.03, 4.59, 19.76], [-4.53, 3.66, 20.67], [-3.02, 5.93, 21.2], [-1.51, 6.87, 22.08], [-3.05, 7.84, 22.85], [-1.56, 5.57, 23.6], [-3.04, 4.5, 24.5], [-4.65, 3.63, 25.15], [-0.0, 1.64, 7.25], [-4.54, 6.82, 8.24], [-0.0, 3.31, 9.08], [-4.54, 5.54, 9.7], [-0.0, 0.0, 10.57], [1.51, 3.66, 11.46], [0.0, 1.37, 11.98], [1.51, 2.29, 12.88], [-0.0, 3.2, 13.79], [-4.54, 5.49, 14.27], [0.0, 0.0, 15.18], [1.51, 3.68, 16.08], [0.0, 1.39, 16.57], [1.51, 2.29, 17.47], [-0.0, 3.2, 18.38], [-4.54, 5.49, 18.86], [0.0, 0.0, 19.76], [1.51, 3.65, 20.65], [-0.02, 1.35, 21.23], [-4.55, 6.87, 22.04], [0.04, 3.29, 22.96], [-4.52, 5.63, 23.59], [-3.0, 9.13, 24.24], [1.57, 3.9, 25.34], [-0.0, 6.22, 7.25], [-1.51, 2.24, 8.24], [-3.03, 3.31, 9.08], [1.51, 5.54, 9.7], [-0.0, 4.59, 10.57], [-1.51, 3.66, 11.46], [0.0, 5.96, 11.98], [-1.51, 2.29, 12.88], [-3.03, 3.2, 13.79], [1.51, 5.49, 14.27], [-0.0, 4.59, 15.18], [-1.51, 3.68, 16.08], [0.0, 5.97, 16.57], [-1.51, 2.29, 17.47], [-3.03, 3.2, 18.38], [1.51, 5.49, 18.86], [-0.0, 4.59, 19.76], [-1.51, 3.67, 20.67], [0.01, 5.94, 21.23], [-1.51, 2.34, 22.09], [-3.03, 3.25, 22.97], [1.53, 5.64, 23.59], [-0.01, 4.64, 24.39], [-1.4, 3.64, 25.29], [-2.2, 4.01, 49.64], [-2.1, 7.52, 49.67], [0.08, 4.34, 50.35], [0.36, 0.63, 50.31], [-0.12, 6.35, 48.94], [-3.72, 5.72, 48.96], [-0.57, 2.3, 48.68], [1.84, 3.87, 48.67], [-1.01, 5.81, 46.71], [-3.9, 4.68, 46.73], [-0.52, 3.28, 46.39], [2.75, 4.2, 46.43], [-2.69, 2.95, 45.37], [-2.94, 6.65, 45.33], [0.84, 5.01, 45.07], [0.68, 1.58, 45.04], [-2.35, 3.87, 43.11], [-2.19, 7.3, 43.08], [0.09, 4.36, 42.82], [0.33, 0.65, 42.78], [-0.29, 6.47, 41.69], [-3.57, 5.59, 41.73], [-0.89, 2.37, 41.4], [1.99, 3.53, 41.42], [-1.04, 5.82, 39.45], [-3.91, 4.66, 39.46], [-0.54, 3.29, 39.13], [2.74, 4.17, 39.18], [-2.69, 2.95, 38.09], [-2.94, 6.65, 38.05], [0.84, 5.01, 37.79], [0.68, 1.58, 37.76], [-2.35, 3.87, 35.82], [-2.19, 7.3, 35.8], [0.09, 4.36, 35.54], [0.33, 0.65, 35.49], [-0.29, 6.47, 34.41], [-3.57, 5.59, 34.45], [-0.89, 2.37, 34.12], [1.99, 3.53, 34.14], [-1.04, 5.82, 32.16], [-3.91, 4.66, 32.18], [-0.54, 3.29, 31.85], [2.74, 4.17, 31.89], [-2.71, 2.95, 30.85], [-2.95, 6.64, 30.78], [0.83, 5.03, 30.56], [0.66, 1.56, 30.43], [-2.58, 3.92, 28.6], [-2.08, 7.15, 28.55], [-0.02, 4.43, 28.37], [-5.61, 5.2, 28.13], [-0.31, 6.38, 26.99], [-3.46, 5.64, 27.06], [-1.03, 2.39, 27.3], [1.91, 3.4, 27.32]], "relaxed_positions_A": [[-3.03, 6.22, 7.25], [-1.51, 6.82, 8.24], [-3.03, 7.89, 9.08], [-1.51, 5.54, 9.7], [-3.03, 4.59, 10.57], [-4.54, 3.66, 11.46], [-3.03, 5.96, 11.98], [-1.51, 6.88, 12.88], [-3.03, 7.78, 13.79], [-1.51, 5.49, 14.27], [-3.03, 4.59, 15.18], [-4.54, 3.68, 16.08], [-3.03, 5.97, 16.57], [-1.51, 6.88, 17.47], [-3.03, 7.78, 18.38], [-1.51, 5.49, 18.86], [-3.03, 4.59, 19.76], [-4.54, 3.66, 20.66], [-3.02, 5.94, 21.19], [-1.51, 6.87, 22.1], [-3.06, 7.86, 22.84], [-1.56, 5.57, 23.6], [-3.04, 4.49, 24.52], [-4.65, 3.61, 25.12], [-0.0, 1.64, 7.25], [-4.54, 6.82, 8.24], [-0.0, 3.31, 9.08], [-4.54, 5.54, 9.7], [-0.0, 0.0, 10.57], [1.51, 3.66, 11.46], [0.0, 1.37, 11.98], [1.51, 2.29, 12.88], [0.0, 3.2, 13.79], [-4.54, 5.49, 14.27], [0.0, 0.0, 15.18], [1.51, 3.68, 16.08], [0.0, 1.39, 16.57], [1.51, 2.29, 17.47], [0.0, 3.2, 18.38], [-4.54, 5.49, 18.86], [0.0, 0.0, 19.76], [1.5, 3.64, 20.63], [-0.02, 1.35, 21.22], [-4.55, 6.88, 22.06], [0.04, 3.3, 22.95], [-4.53, 5.62, 23.59], [-3.0, 9.13, 24.25], [1.56, 3.87, 25.32], [-0.0, 6.22, 7.25], [-1.51, 2.24, 8.24], [-3.03, 3.31, 9.08], [1.51, 5.54, 9.7], [-0.0, 4.59, 10.57], [-1.51, 3.66, 11.46], [0.0, 5.96, 11.98], [-1.51, 2.29, 12.88], [-3.03, 3.2, 13.79], [1.51, 5.49, 14.27], [0.0, 4.59, 15.18], [-1.51, 3.68, 16.08], [0.0, 5.97, 16.57], [-1.51, 2.29, 17.47], [-3.03, 3.2, 18.38], [1.51, 5.49, 18.86], [0.0, 4.59, 19.76], [-1.51, 3.67, 20.66], [0.01, 5.94, 21.22], [-1.51, 2.35, 22.1], [-3.03, 3.26, 22.96], [1.53, 5.63, 23.58], [-0.01, 4.65, 24.41], [-1.4, 3.63, 25.27], [-2.19, 3.97, 49.67], [-2.09, 7.48, 49.7], [0.09, 4.3, 50.38], [0.37, 0.6, 50.34], [-0.11, 6.31, 48.97], [-3.71, 5.68, 49.0], [-0.56, 2.26, 48.71], [1.85, 3.83, 48.7], [-1.0, 5.78, 46.74], [-3.89, 4.64, 46.76], [-0.51, 3.24, 46.42], [2.76, 4.16, 46.46], [-2.68, 2.91, 45.41], [-2.93, 6.61, 45.36], [0.85, 4.97, 45.1], [0.69, 1.54, 45.07], [-2.33, 3.84, 43.14], [-2.18, 7.26, 43.11], [0.1, 4.32, 42.85], [0.35, 0.61, 42.81], [-0.28, 6.43, 41.72], [-3.56, 5.55, 41.76], [-0.88, 2.33, 41.43], [2.0, 3.49, 41.46], [-1.03, 5.78, 39.48], [-3.9, 4.62, 39.5], [-0.53, 3.25, 39.16], [2.75, 4.14, 39.21], [-2.68, 2.91, 38.12], [-2.93, 6.61, 38.08], [0.85, 4.97, 37.82], [0.69, 1.54, 37.79], [-2.33, 3.84, 35.86], [-2.18, 7.26, 35.83], [0.1, 4.32, 35.57], [0.35, 0.61, 35.52], [-0.28, 6.43, 34.44], [-3.56, 5.55, 34.48], [-0.88, 2.33, 34.15], [2.0, 3.49, 34.17], [-1.03, 5.78, 32.19], [-3.9, 4.62, 32.21], [-0.53, 3.25, 31.88], [2.75, 4.14, 31.92], [-2.69, 2.91, 30.86], [-2.94, 6.61, 30.8], [0.84, 4.98, 30.57], [0.67, 1.52, 30.47], [-2.56, 3.86, 28.58], [-2.06, 7.11, 28.55], [-0.01, 4.38, 28.37], [-5.59, 5.14, 28.17], [-0.26, 6.35, 26.99], [-3.47, 5.61, 27.07], [-0.98, 2.33, 27.29], [1.93, 3.38, 27.3]], "largest_force_eV_per_A": 0.049}, "notes_on_the_results": {"warnings": ["The comparison with measurements had no search of the whole zone, and took every spin–orbit shift from r²SCAN, so it doesn't test how the edges of ZnAs are found here."]}, "run_times": ["structure search with the learned potential PET-MAD and D3 (128 atoms): 187 s on 16 vCPUs (AMD EPYC).", "r²SCAN+rVV10 potentials and edges of a bulk crystal in our DFT code, 2 runs (6 to 16 atoms): 3 to 7 s each on 16 vCPUs (AMD EPYC).", "HSE06 band edges of a bulk crystal in our DFT code, 2 runs (6 to 16 atoms): 5 to 13 s each on 16 vCPUs (AMD EPYC, Intel Xeon).", "r²SCAN+rVV10 relaxation of a slab in our DFT code, 3 runs (56 to 128 atoms): 49 to 800 s each on 16 vCPUs (AMD EPYC, Intel Xeon).", "r²SCAN+rVV10 single point of a slab in our DFT code, 3 runs (56 to 128 atoms): 31 to 205 s each on 16 vCPUs (AMD EPYC, Intel Xeon).", "HSE06 band edges of MgF₂, at listed points and over the zone, in our DFT code (6 atoms): 9 s on 16 vCPUs (AMD EPYC).", "HSE06 band edges of ZnAs, at listed points and over the zone, in our DFT code (16 atoms): 15 s on 16 vCPUs (AMD EPYC)."]}